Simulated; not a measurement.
{"formula": "Na2ZrPoO6", "space_group": "R-3", "property": "effective masses", "method": {"name": "r²SCAN without spin–orbit coupling or phonons, as the bare bands' conductivity masses, averaged over each edge's carriers at 300 K", "program": "The DFT code and BoltzTraP2 26.3.1"}, "notes": ["A carrier's mass is the harmonic mean over directions.", "The distance to the next band is the least at one k-point, among the states within 0.1 eV of the edge.", "Spin–orbit coupling on its heavy atoms can change the masses markedly.", "Coordinates of k are in the reciprocal axes of the conventional cell.", "The remaining notes are on the crystal's structure and ground state.", "Nearly all the compounds of Po from which the hull is built are copies of like elements' compounds, so a missing competing phase is likelier than usual."], "caution": "Some of these results are doubtful; see the notes after them.", "values": {"electron_mass_mₑ": 0.55, "electron_density_of_states_mass_mₑ": 1.1, "effective_density_of_conduction_states_at_300_K_per_cm3": 3e+19, "conduction_bottom_at": "zone-boundary point k = (0, 0.5, 1)", "distance_to_the_next_conduction_band_eV": 4.16, "hole_mass_mₑ": 3.6, "hole_masses_by_direction_mₑ": {"in the ab plane": 4.7, "along c": 2.4}, "hole_density_of_states_mass_mₑ": 6.7, "effective_density_of_valence_states_at_300_K_per_cm3": 4.4e+20, "valence_top_at": "Γ", "distance_to_the_next_valence_band_eV": 0.0}, "structure": {"cell": {"a": 5.64, "c": 13.966}, "sites": [["Na", "6c", 0, 0, 0.2539], ["Zr", "3a", 0, 0, 0], ["Po", "3b", 0, 0, 0.5], ["O", "18f", 0.0067, 0.4181, 0.25]], "relaxed_in": "r²SCAN", "starting_structure": "a guess, made by putting other elements into another crystal's structure, with its cell estimated from like compounds, by learned potentials and a fit to DFT's volumes"}, "ground_state": {"method": "r²SCAN", "program": "dft", "energy_above_hull_meV_per_atom": 28, "magnetic_order": "none"}, "notes_on_the_results": {"notes": ["Two bands meet at the valence top, to within 5 meV.", "The remaining notes are on the crystal's structure and ground state.", "Spin–orbit coupling narrows the gap in r²SCAN little, if at all. In our tests on such compounds of Pb, Bi or Po, that gap was typically 20 to 30% narrower than HSE06's, which may itself be too wide."], "on_the_method": {"known_error": "We have no test on bands as narrow as its holes', whose masses depend strongly on the functional, and whose real carriers often hop as small polarons, while in our tests the electrons' masses of 12 semiconductors were 8% off HSE06's."}}, "run_times": {"this_property": ["r²SCAN single point with band energies (10 atoms, 4×4×4 k-mesh, bands at 74 k-points): 15 s on 4 vCPUs (Intel Xeon).", "r²SCAN single point with band energies, 4 runs (10 atoms, 4×4×4 k-mesh): from 8 s to 15 s (both of those: bands at 320 k-points) on 16 vCPUs (Intel Xeon), summing to 42 s.", "BoltzTraP2, band interpolation and Boltzmann transport (10 atoms, 5 bands, 604 irreducible k-points): 7 s on 4 vCPUs (AMD EPYC).", "Together these used 13 vCPU-minutes."]}}